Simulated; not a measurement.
{"film": "amorphous In–Ga–Zn oxide (In:Ga:Zn = 3:2:1)", "defect": "one Cl in place of an O", "series": "Cl atoms in place of O in amorphous In–Ga–Zn oxide (In:Ga:Zn = 3:2:1), from site to site", "method": "Plane-wave PAW DFT in our DFT code, at the one k-point (¼, ¼, ¼) and at the film's own fixed lattice. r²SCAN found the structures, with the middle of a smooth cutoff at 330 eV in the searches and then at 540 eV. HSE06, DD-PBE0 and HISS are single points at those structures, at 510 eV. DD-PBE0 has 1/ε∞ = 0.267 of exact exchange, by the film's calculated ε∞, and HISS is a double range-separated hybrid. An even number of electrons was relaxed without spin, and then tested for a lower magnetic state in r²SCAN, but not in the hybrids. \"HSE06, relaxed\" is no single point, but has each structure converged again in HSE06. At each charge DFT relaxed starting structures about the site. Where a first round of those gave a form of the wanted sort, with an even number of electrons, a learned potential proposed more. The lowest form of that sort was taken, which needn't be the lowest in the cell. Where hops were searched, it then settled, step by step, into any lower minimum that it reaches with its charge kept, either over less than 0.2 eV or, if that minimum is no hop away, by a way no higher than its lowest hop. The film wasn't annealed about it. At +1 it's the ion Cl⁻ at the chosen O's site, or within 2.5 Å of it. At −1, r²SCAN searched for a form that traps two further electrons on metals, of which one lies within 4.2 Å of that site or of the ion. Where there is none, or the level (+1/−1) lies over the conduction edge, it's a shallow donor as far as this search shows, and any such trap is at most metastable. Its starts had the ion at or beside its site, so that form and level are for an ion that has had no time to diffuse away. Parting into a neutral vacancy and a distant ion is often lower, and is estimated apart, where both were calculated. That adds the vacancy's formation energy to that of the added ion that is its cell's lowest in r²SCAN, with no interaction or barrier. Charge 0 wasn't searched, since all three traps of one electron that we tested gave it to the band in a larger cell. A hop moves the defect by over 1.5 Å, or changes which anions are bonded to each other. It keeps its charge all the way, and in r²SCAN has a barrier back of at least 0.15 eV. Ways on which the charge leaves for a band weren't aimed at, and don't count. A move of under 2.5 Å counts only if the ion both loses a metal and gains one. Changing places with an O was hardly searched. A hop may only cross the void that it's in, and leaving that can take several times as much, so the lowest doesn't show how mobile it is. Its hops were aimed at places between the film's atoms. Most leave its own site vacant, though an O may move in. Those by way of a second vacancy, which may be far lower, weren't searched. A hop's barrier is r²SCAN's highest saddle over the start, with no zero-point energy or correction for images. Where it has several, those within 0.1 eV of that one were tested too, and some lower ones, as where its prefactor is large. Its rate adds the waiting time over any of them that lengthens the wait by a quarter or more in some method. An untested one may still be the slowest. A rate is along that one way, and counts no time in any minimum but the start. A hop's end may fall further. A single hop may be undone, so these aren't the activation energies of diffusion. Climbing-image nudged elastic bands (NEBs) ran towards the likeliest neighbouring minima. A saddle was sought at each hump, and any that converged was relaxed down both sides, until saddles, or NEBs with no hump, joined the two ends, or a few rounds had run. The lowest hops found are given, with each sort of end in turn. Rates are from harmonic transition-state theory with quantum modes and no thermal expansion, times Skodje and Truhlar's tunnelling factor for a parabolic barrier. A prefactor is one saddle's rate divided by exp(−barrier/kT), so it includes the zero-point energy, which the barrier leaves out. Every method's rate has r²SCAN's prefactor, in which any other mode within 15 cm⁻¹ of zero counts as 15. The modes are the whole cell's, at the lower cutoff. Structures and charges are r²SCAN's. A way that was still unjoined after a few rounds of NEBs was dropped, unless those put it under every joined hop, in which case more were run. In, Ga and Zn count as bonded to O, F or N within 2.65, 2.35 and 2.5 Å, and to Cl within 0.35 more. Two anions are bonded within 2.1 Å, or 2.3 with Cl. A metal's count of O leaves out an added O₂. Its bond to O is broken or made if it passes that length by 0.15 Å on both sides.", "film's_making": "The film is modelled by 8 cubic, periodic and stoichiometric cells of 174 atoms, with no surface and no hydrogen of their own. A learned potential cooled each from a melt, at 10 K/ps from 1,900 to 700 K, at no pressure. r²SCAN relaxed the cells to zero pressure, though a cube keeps a shear stress of about 1 GPa, and aged them: it put a vacancy (neutral, and +2) or a proton at each O, or a hydride beside each metal atom, relaxed, undid that and relaxed again, and kept any form that was over 0.04 eV lower with no O–O or metal–metal bond. A wider search can still find lower ones. A sputtered or ALD film isn't made so, and its structure may differ.", "known_errors": "At 14 sites of seven such defects in two compositions, r²SCAN's search was repeated with about twice the starts and paths. Two, of F and Cl in an O's place, found lower starts and hadn't ended. Of the others' 14 lowest barriers, eight stayed within 0.05 eV, and six fell, by 3 to 23%, so a lower hop is often missed. Converged again in cells four times as large, in r²SCAN at the lower cutoff, 13 barriers moved by 0.06 eV (root mean square; 4% of their mean), and one of them by about 20%. Another, which moves 26 atoms, didn't converge there. At the same structures, 94 r²SCAN barriers, none of them O₂'s, differed in VASP by 0.05 eV (root mean square; 4% of their mean), and the oxide ion's by 9%. Against the RPA at the same structures, 131 barriers of F, Cl, N₂ and the oxide ion differed by 8% in r²SCAN, 4% in HSE06, 5% in DD-PBE0 and 14% in HISS (root mean squares, over their mean of 1.3 eV). These defects' prefactors weren't tested, and nor was the harmonic approximation.", "lab_check": "We know of no measured barrier or rate that is surely this defect's, so these values are unchecked.", "cell": {"atoms": "In36 Ga24 Zn12 O102", "side_Å": 13.08, "film's_density_g/cm³": 6.15}, "site": "cell 8, site 126 (InGa2), an O that was chosen at random, apart from its cell's others", "charges": [{"charge": "+1", "start": {"it_is": "a chloride ion", "its_anions": [{"atom": "Cl", "its_metals_(and_how_many_O_each_has)": "Ga at 2.35 Å (4 O), In at 2.48 Å (5 O)", "Bader_charge_e": -0.6}]}, "search": "36 relaxations at neighbouring places, 16 NEBs and 6 saddles, some of which may be the same", "hops": [{"hop": "Cl moves to another place", "its_move_Å": 2.96, "its_metals": {"kept": "none", "lost": "InGa", "gained": "Ga2"}, "from_its_site_at_the_start_and_the_end_Å": [0.3, 3.1], "an_O_ends_within_1_Å_of_where_it_was": false, "saddles_on_the_way": 3, "film's_change": {"furthest_move": "Cl by 2.96 Å", "move_over_0.5_Å": "1 Cl, 11 O, 1 Ga, 1 In and 1 Zn", "bonds_broken": "3 In–O and 4 Ga–O", "bonds_made": "3 In–O, 1 Ga–O and 1 Zn–O"}, "saddle": {"its_unstable_mode_moves_most": "Cl", "its_anions": [{"atom": "Cl", "its_metals_(and_how_many_O_each_has)": "Ga at 2.37 Å (4 O), Ga at 2.42 Å (4 O), In at 2.89 Å (5 O)", "Bader_charge_e": -0.65}], "atoms_within_3.5_Å_of_the_moving_Cl_xyz": "Cl 0.00 0.00 0.00; Ga -0.80 2.01 -0.96; Ga 1.67 0.21 -1.74; O -2.28 1.41 -0.08; O 1.17 2.19 -1.16; O 1.66 -1.67 -1.52; O 0.40 -2.42 1.39; O -2.12 -1.85 -0.20; O 2.20 0.27 1.75; In 0.66 -0.64 2.74; Ga 1.87 -2.33 0.19; In 2.57 2.00 0.44; Ga -1.05 -3.30 0.38", "imaginary_wavenumber_cm⁻¹": 62}, "end": {"it_is": "a chloride ion", "its_anions": [{"atom": "Cl", "its_metals_(and_how_many_O_each_has)": "Ga at 2.22 Å (3 O), Ga at 2.40 Å (4 O)", "Bader_charge_e": -0.62}]}, "end_over_the_start_eV": {"r²SCAN": 3.21, "HSE06": 3.29, "DD-PBE0": 3.33, "HISS": 3.6, "HSE06, relaxed": 3.27}, "barrier_eV": {"r²SCAN": 3.52, "HSE06": 3.69, "DD-PBE0": 3.74, "HISS": 4.17, "HSE06, relaxed": 3.66}, "barrier's_range_across_methods": {"eV": 0.66, "percent_of_their_mean": 17}, "zero-point_change_eV": -0.08, "other_saddles_that_slow_it": [{"over_r²SCAN's_highest_eV": {"r²SCAN": -0.08, "HSE06": -0.16, "DD-PBE0": -0.18, "HISS": -0.31}, "imaginary_wavenumber_cm⁻¹": 34, "zero-point_change_eV": -0.04, "prefactor_THz": {"100 °C": 110.0, "250 °C": 100.0, "400 °C": 95.0}}], "rates": {"100 °C": {"prefactor_THz": 280.0, "log10_of_the_rate_per_second": {"r²SCAN": -33.1, "HSE06": -35.3, "DD-PBE0": -36.1, "HISS": -41.9, "HSE06, relaxed": -35.0}, "range_in_decades": 8.8}, "250 °C": {"prefactor_THz": 200.0, "log10_of_the_rate_per_second": {"r²SCAN": -19.7, "HSE06": -21.2, "DD-PBE0": -21.7, "HISS": -25.9, "HSE06, relaxed": -21.0}, "range_in_decades": 6.2}, "400 °C": {"prefactor_THz": 170.0, "log10_of_the_rate_per_second": {"r²SCAN": -12.2, "HSE06": -13.4, "DD-PBE0": -13.8, "HISS": -17.0, "HSE06, relaxed": -13.2}, "range_in_decades": 4.8}}, "notes": ["Its rates count the other saddle given too, while the barrier and the prefactor beside them are those of r²SCAN's highest alone. A height over it is from single points at both saddles, as the search left them, with spin tested only at a narrow gap. Relaxed HSE06 takes HSE06's.", "Much of the cell rearranges on the way, so its barrier and prefactor may depend strongly on the cell's size."]}], "notes": ["While its hops were searched, it settled 0.09 eV under the first search's lowest form, in r²SCAN, and they start from there."]}], "note_on_the_runs": "A run of rough relaxations has up to four, with the time of all and the steps of the longest.", "run_times": ["rough r²SCAN relaxations of a search, in our DFT code, 10 runs (174 atoms): 399 to 2,367 s each on 4 vCPUs (AMD EPYC, AMD EPYC 9755, Intel Xeon).", "rough r²SCAN bands, with their saddles and descents, in our DFT code, 16 runs (174 atoms): 301 to 2,877 s each on 4 vCPUs (AMD EPYC, AMD EPYC 9755, Intel Xeon).", "r²SCAN saddle search and single point, in our DFT code (174 atoms): 376 s on 8 vCPUs (AMD EPYC 9755).", "single points in HSE06, DD-PBE0, HISS, with the search for lower states, in our DFT code, 2 runs (174 atoms): 51 to 58 s each on one H100.", "HSE06 saddle search and single point, in our DFT code (174 atoms): 35 s on one H100.", "r²SCAN relaxation and single point, in our DFT code (174 atoms): 294 s on 8 vCPUs (AMD EPYC 9755).", "HSE06 relaxation and single point, in our DFT code (174 atoms): 26 s on one H100.", "the whole cell's rough r²SCAN force constants, by finite differences, in our DFT code, 3 runs (174 atoms): 204 to 219 s each on one H100.", "single points in r²SCAN, HSE06, DD-PBE0, HISS, with the search for lower states, in our DFT code, 2 runs (174 atoms): 53 to 63 s each on one H100."]}